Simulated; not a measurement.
{"material": "I-42d ZnSiAs₂(100) on P2₁/m HfSe₃(001)", "family": "junctions of semiconductors and insulators", "design": {"substrate": "HfSe3", "film": "ZnSiAs2", "fit": 1}, "method": "One abrupt interface between two stoichiometric slabs in vacuum, at 0 K, with the film strained to the substrate. Indices are on the axes of each space group's standard setting. Each crystal was relaxed beforehand in r²SCAN+rVV10 in VASP. The learned potential PET-MAD ranked its faces and endings, and with D3 chose the arrangement, and but for magnetic metals and some other magnets set the film's thinning and inner displacements and each slab's far face, which DFT holds as they are. r²SCAN+rVV10 in our DFT code (PAW, 480 eV, dipole correction) relaxed up to 6 Å on each side of the interface, and the same atoms of each slab alone, for up to three pairs of endings. The values are those of the pair with the highest work of separation less the cost of its two cuts, which is the potential's less what the bare slabs gain in DFT. Band edges are those of the unstrained bulk crystals in HSE06, plus any spin–orbit shift from r²SCAN in VASP, lined up by the atoms' potentials in each slab's middle, and followed to the interface along any field there.", "check_against_measurements": {"summary": "The valence offsets were compared with published measurements on 103 pairs, whatever face was measured, and the conduction offsets on 40, many of them derived from measured gaps. They were 0.91 and 0.93 eV off (root mean square). Half of the valence offsets were within 0.38 eV, but 19 missed by over 1 eV, and the worst by 3.9 eV. Sorted afterwards, those with a face that is said to be made neutral by a partly filled plane, or with a warning of a field, did no better than predicting no change, and those with a gap of over 6 eV were about 1.2 eV off. The work and the dipole are unchecked. About a fifth of the library was added after this comparison: most of its magnets, ordered alloys and semimetals, every crystal of over 24 atoms, and those with Pr, Nd or a noble gas.", "properties": {"valence offset": {"bar": "missed, with a mean error in a change of 0.92 eV, against a bar of 0.35 and 1.76 for predicting no change", "least_change_taken_as_resolved": "0.95 eV"}, "conduction offset": {"bar": "missed, with a mean error in a change of 0.70 eV, against a bar of 0.35 and 1.42 for predicting no change", "least_change_taken_as_resolved": "0.95 eV"}}}, "warnings": ["Nothing tests how far the two crystals would react in time, or whether this interface could be grown. Other faces, endings or oxygen contents can give very different values."], "caution": "Some of these results are doubtful; see the notes after them.", "substrate": {"formula": "HfSe3", "space_group": "P2_1/m", "lattice_lengths_A": [5.377, 3.723, 9.495], "face": "(001)", "cells_in_the_ending": 1, "outer_planes_before_relaxing": "Se₂, Hf at 1.6 Å, Se at 2.6 Å", "on_the_relaxed_bare_face": "each element's outermost atom lies at a depth of 0.0 Å for Se and 1.6 Å for Hf", "hse06_gap_eV": 0.83, "r2scan_rvv10_gap_without_spin_orbit_coupling_eV": 0.45, "spin_orbit_coupling_included": true, "bare_ionisation_energy_eV": 5.65, "bare_electron_affinity_eV": 4.82}, "film": {"formula": "ZnSiAs2", "space_group": "I-42d", "lattice_lengths_A": [5.592, 5.592, 10.902], "face": "(100)", "cells_in_the_ending": 1, "outer_planes_before_relaxing": "As₂, Zn₂Si₂ at 1.4 Å, As₄ at 2.8 Å (the cut goes through a plane of As₄, and leaves it partly filled, with As₂)", "on_the_relaxed_bare_face": "each element's outermost atom lies at a depth of 0.0 Å for As, 1.5 Å for Si and 1.6 Å for Zn", "note": "The lattice lengths are the unstrained crystal's, and the bare levels the strained film's.", "hse06_gap_eV": 1.69, "r2scan_rvv10_gap_without_spin_orbit_coupling_eV": 1.37, "spin_orbit_coupling_included": true, "bare_ionisation_energy_eV": 5.25, "bare_electron_affinity_eV": 3.56}, "fit": "1 cell of ZnSiAs₂(100) on 3 of HfSe₃(001), with [010] along [100], in 60.1 Å² and 136 atoms; the film is strained by +2.5% and −3.9% in the plane and +0.9% along its normal", "values": {"valence_offset_eV": 0.38, "conduction_offset_eV": 1.25, "work_of_separation_J_per_m2": 0.18, "shortest_distance_across_A": 3.58, "interface_dipole_eV": -0.01, "alignment": "staggered (type II), with the lower conduction edge in HfSe₃ and the higher valence edge in ZnSiAs₂"}, "standard_errors": {"valence_offset_eV": 0.2, "conduction_offset_eV": 0.2, "interface_dipole_eV": 0.2}, "definitions": {"valence_offset_eV": "The film's valence edge less the substrate's.", "conduction_offset_eV": "The film's conduction edge less the substrate's.", "work_of_separation_J_per_m2": "The energy to part the interface into two relaxed slabs, with the film still strained.", "shortest_distance_across_A": "The shortest distance between an atom of the substrate and one of the film.", "interface_dipole_eV": "How far joining raises the film's levels against the substrate's, from where a common vacuum level puts them.", "standard_errors": "Rough allowances for tied endings, a field in a slab, charge in r²SCAN's bands or a semimetal's gap on the k-mesh. They aren't statistical, and leave out the method's own error."}, "search": ["the learned potential PET-MAD, with D3's dispersion, relaxed 32 placings, and has a work of separation of 0.19 J/m² for this one", "HfSe₃ ends, before relaxing and in one cell of its face, in Se₂, Hf at 1.6 Å, Se at 2.6 Å", "ZnSiAs₂ ends, before relaxing and in one cell of its face, in As₂, Zn₂Si₂ at 1.4 Å, As₄ at 2.8 Å (the cut goes through a plane of As₄, and leaves it partly filled, with As₂)"], "other_endings": [], "bonding": "shortest distance across 3.58 Å (As–Se, the film's atom first); contacts within 1.17 times their covalent radii and 0.7 Å of both atoms' shortest: none", "structure": {"cell_A": [[0.0, 5.377, 0.0], [-11.169, 0.0, 0.0], [0.0, 0.0, 64.0]], "symbols": "Se Se Hf Se Se Hf Se Se Se Se Hf Se Se Hf Se Se Se Se Hf Se Se Hf Se Se Se Se Hf Se Se Hf Se Se Se Se Hf Se Se Hf Se Se Se Se Hf Se Se Hf Se Se Se Se Hf Se Se Hf Se Se Se Se Hf Se Se Hf Se Se Se Se Hf Se Se Hf Se Se As As Zn Zn Si Si As As As As Zn Zn Si Si As As As As Zn Zn Si Si As As As As Zn Zn Si Si As As As As Zn Zn Si Si As As As As Zn Zn Si Si As As As As Zn Zn Si Si As As As As Zn Zn Si Si As As", "substrate_atoms": 72, "positions_from_the_learned_potential_A": [[-6.51, 5.16, 6.64], [-6.52, 2.14, 6.66], [-4.66, 0.96, 8.26], [-4.65, 3.65, 9.25], [-6.52, 0.96, 10.23], [-6.52, 3.65, 11.22], [-4.65, 2.45, 12.81], [-4.65, 4.82, 12.85], [-6.52, 1.01, 16.06], [-6.52, 3.38, 16.09], [-4.65, 2.18, 17.69], [-4.65, 4.88, 18.67], [-6.52, 2.18, 19.65], [-6.52, 4.88, 20.63], [-4.65, 3.68, 22.23], [-4.65, 0.67, 22.26], [-6.52, 2.24, 25.47], [-6.52, 4.61, 25.5], [-4.65, 3.42, 27.1], [-4.64, 0.73, 28.09], [-6.51, 3.42, 29.07], [-6.51, 0.73, 30.04], [-4.66, 4.95, 31.72], [-4.65, 1.94, 31.64], [-2.79, 5.16, 6.64], [-2.8, 2.14, 6.66], [-0.93, 0.96, 8.26], [-0.93, 3.65, 9.25], [-2.79, 0.96, 10.23], [-2.79, 3.65, 11.22], [-0.93, 2.45, 12.81], [-0.93, 4.82, 12.85], [-2.79, 1.01, 16.06], [-2.79, 3.38, 16.09], [-0.93, 2.18, 17.69], [-0.93, 4.88, 18.67], [-2.79, 2.18, 19.65], [-2.79, 4.88, 20.63], [-0.93, 3.68, 22.23], [-0.93, 0.67, 22.26], [-2.79, 2.24, 25.47], [-2.79, 4.61, 25.5], [-0.93, 3.42, 27.1], [-0.94, 0.73, 28.09], [-2.79, 3.41, 29.08], [-2.79, 0.72, 30.07], [-0.92, 4.9, 31.68], [-0.92, 1.89, 31.71], [-10.24, 5.16, 6.64], [-10.24, 2.14, 6.66], [-8.38, 0.96, 8.26], [-8.38, 3.65, 9.25], [-10.24, 0.96, 10.23], [-10.24, 3.65, 11.22], [-8.38, 2.45, 12.81], [-8.38, 4.82, 12.85], [-10.24, 1.01, 16.06], [-10.24, 3.38, 16.09], [-8.38, 2.18, 17.69], [-8.38, 4.88, 18.67], [-10.24, 2.18, 19.65], [-10.24, 4.88, 20.63], [-8.38, 3.68, 22.23], [-8.38, 0.67, 22.26], [-10.24, 2.24, 25.47], [-10.24, 4.61, 25.5], [-8.38, 3.42, 27.1], [-8.38, 0.72, 28.08], [-10.24, 3.41, 29.07], [-10.24, 0.72, 30.04], [-8.37, 4.97, 31.68], [-8.39, 1.95, 31.56], [-1.03, 0.76, 57.36], [-2.83, 4.32, 57.21], [-6.28, 1.74, 55.6], [-10.53, 0.06, 55.73], [-1.82, 2.46, 55.85], [-4.45, 0.1, 55.74], [-3.01, 1.19, 54.28], [-5.72, 3.85, 54.52], [-0.19, 3.58, 54.51], [-8.55, 1.06, 54.57], [-1.56, 5.04, 53.07], [-4.46, 2.49, 52.96], [-7.22, 5.06, 53.12], [-9.93, 2.37, 53.09], [-8.59, 3.75, 51.73], [-0.21, 1.11, 51.66], [-5.81, 1.01, 51.66], [-3.01, 3.75, 51.58], [-7.21, 2.41, 50.24], [-9.98, 5.09, 50.24], [-1.61, 2.4, 50.25], [-4.41, 5.09, 50.25], [-3.01, 1.06, 48.91], [-5.79, 3.79, 48.84], [-0.23, 3.7, 48.84], [-8.59, 1.06, 48.76], [-1.62, 5.1, 47.42], [-4.39, 2.4, 47.42], [-7.19, 5.09, 47.43], [-10.0, 2.41, 47.43], [-8.59, 3.75, 46.09], [-0.21, 1.11, 46.01], [-5.81, 1.01, 46.01], [-3.01, 3.75, 45.94], [-7.21, 2.41, 44.6], [-9.98, 5.09, 44.6], [-1.61, 2.4, 44.61], [-4.41, 5.09, 44.61], [-3.01, 1.06, 43.27], [-5.79, 3.79, 43.19], [-0.23, 3.7, 43.19], [-8.59, 1.06, 43.12], [-1.62, 5.1, 41.78], [-4.39, 2.4, 41.78], [-7.19, 5.09, 41.79], [-10.0, 2.41, 41.79], [-8.57, 3.71, 40.48], [-0.31, 1.17, 40.38], [-5.75, 1.01, 40.38], [-3.02, 3.77, 40.29], [-7.12, 2.44, 38.98], [-10.06, 5.02, 39.15], [-1.67, 2.47, 38.87], [-4.34, 5.13, 38.92], [-2.97, 1.07, 37.43], [-5.79, 3.92, 37.53], [-0.13, 3.68, 37.54], [-8.62, 0.93, 37.8], [-0.7, 0.38, 36.4], [-4.94, 2.07, 36.29], [-7.43, 5.05, 36.22], [-10.05, 2.03, 36.33], [-8.45, 3.2, 34.88], [-6.64, 1.36, 34.71]], "relaxed_positions_A": [[-6.51, 5.16, 6.64], [-6.52, 2.14, 6.66], [-4.66, 0.96, 8.26], [-4.65, 3.65, 9.25], [-6.52, 0.96, 10.23], [-6.52, 3.65, 11.22], [-4.65, 2.45, 12.81], [-4.65, 4.82, 12.85], [-6.52, 1.01, 16.06], [-6.52, 3.38, 16.09], [-4.65, 2.18, 17.69], [-4.65, 4.88, 18.67], [-6.52, 2.18, 19.65], [-6.52, 4.88, 20.63], [-4.65, 3.68, 22.23], [-4.65, 0.67, 22.26], [-6.52, 2.24, 25.47], [-6.52, 4.61, 25.5], [-4.65, 3.42, 27.1], [-4.64, 0.72, 28.08], [-6.51, 3.42, 29.06], [-6.52, 0.73, 30.04], [-4.66, 4.96, 31.73], [-4.66, 1.94, 31.61], [-2.79, 5.16, 6.64], [-2.8, 2.14, 6.66], [-0.93, 0.96, 8.26], [-0.93, 3.65, 9.25], [-2.79, 0.96, 10.23], [-2.79, 3.65, 11.22], [-0.93, 2.45, 12.81], [-0.93, 4.82, 12.85], [-2.79, 1.01, 16.06], [-2.79, 3.38, 16.09], [-0.93, 2.18, 17.69], [-0.93, 4.88, 18.67], [-2.79, 2.18, 19.65], [-2.79, 4.88, 20.63], [-0.93, 3.68, 22.23], [-0.93, 0.67, 22.26], [-2.79, 2.24, 25.47], [-2.79, 4.61, 25.5], [-0.93, 3.42, 27.1], [-0.94, 0.73, 28.09], [-2.79, 3.41, 29.07], [-2.79, 0.72, 30.06], [-0.92, 4.91, 31.67], [-0.92, 1.9, 31.7], [-10.24, 5.16, 6.64], [-10.24, 2.14, 6.66], [-8.38, 0.96, 8.26], [-8.38, 3.65, 9.25], [-10.24, 0.96, 10.23], [-10.24, 3.65, 11.22], [-8.38, 2.45, 12.81], [-8.38, 4.82, 12.85], [-10.24, 1.01, 16.06], [-10.24, 3.38, 16.09], [-8.38, 2.18, 17.69], [-8.38, 4.88, 18.67], [-10.24, 2.18, 19.65], [-10.24, 4.88, 20.63], [-8.38, 3.68, 22.23], [-8.38, 0.67, 22.26], [-10.24, 2.24, 25.47], [-10.24, 4.61, 25.5], [-8.38, 3.42, 27.1], [-8.38, 0.72, 28.07], [-10.24, 3.42, 29.07], [-10.23, 0.73, 30.04], [-8.37, 4.97, 31.69], [-8.38, 1.95, 31.57], [-1.03, 0.77, 57.37], [-2.83, 4.32, 57.22], [-6.28, 1.75, 55.61], [-10.53, 0.07, 55.74], [-1.82, 2.47, 55.86], [-4.45, 0.1, 55.75], [-3.0, 1.2, 54.29], [-5.72, 3.85, 54.53], [-0.19, 3.58, 54.52], [-8.54, 1.06, 54.58], [-1.56, 5.05, 53.08], [-4.46, 2.49, 52.97], [-7.22, 5.06, 53.13], [-9.93, 2.37, 53.1], [-8.59, 3.75, 51.74], [-0.2, 1.11, 51.67], [-5.81, 1.02, 51.67], [-3.01, 3.75, 51.59], [-7.21, 2.41, 50.25], [-9.98, 5.09, 50.25], [-1.6, 2.4, 50.26], [-4.41, 5.1, 50.26], [-3.01, 1.06, 48.92], [-5.79, 3.8, 48.85], [-0.23, 3.7, 48.85], [-8.59, 1.06, 48.77], [-1.62, 5.1, 47.43], [-4.39, 2.4, 47.43], [-7.19, 5.09, 47.44], [-10.0, 2.41, 47.44], [-8.59, 3.75, 46.1], [-0.2, 1.11, 46.03], [-5.81, 1.02, 46.03], [-3.01, 3.75, 45.95], [-7.21, 2.41, 44.61], [-9.98, 5.09, 44.61], [-1.6, 2.4, 44.62], [-4.41, 5.1, 44.62], [-3.01, 1.06, 43.28], [-5.79, 3.8, 43.2], [-0.23, 3.7, 43.2], [-8.59, 1.06, 43.13], [-1.62, 5.1, 41.79], [-4.39, 2.4, 41.79], [-7.19, 5.09, 41.8], [-10.0, 2.41, 41.8], [-8.57, 3.71, 40.49], [-0.3, 1.17, 40.38], [-5.75, 1.01, 40.38], [-3.02, 3.77, 40.3], [-7.14, 2.43, 38.97], [-10.08, 5.0, 39.16], [-1.67, 2.48, 38.89], [-4.34, 5.13, 38.93], [-2.96, 1.07, 37.45], [-5.78, 3.91, 37.55], [-0.14, 3.68, 37.54], [-8.63, 0.93, 37.81], [-0.7, 0.38, 36.4], [-4.93, 2.05, 36.32], [-7.41, 5.05, 36.26], [-10.06, 2.04, 36.34], [-8.42, 3.19, 34.92], [-6.64, 1.37, 34.75]], "largest_force_eV_per_A": 0.027}, "notes_on_the_results": {"known_limit": "Our DFT code often warns that a k-mesh, which is shifted off Γ, lacks the crystal's symmetry. For 107 bulk crystals with that warning, the HSE06 gaps were within 0.1 eV of VASP's. Its effect on the slabs is untested. ", "warnings": ["ZnSiAs₂'s bare levels, and so the dipole, are those of its partly filled plane, and may be far from a real surface's. So may the line-up, where the crystals hardly bond.", "In r²SCAN's narrower gaps the two crystals' bands overlap, so charge that passes between them may make the offsets too small."]}, "run_times": ["structure search with the learned potential PET-MAD and D3 (136 atoms): 205 s on 16 vCPUs (AMD EPYC).", "r²SCAN+rVV10 potentials and edges of a bulk crystal in our DFT code, 2 runs (8 atoms): 6 to 8 s each on 16 vCPUs (AMD EPYC).", "HSE06 band edges of a bulk crystal in our DFT code, 2 runs (8 atoms): 15 to 18 s each on 16 vCPUs (AMD EPYC, Intel Xeon).", "r²SCAN+rVV10 relaxation of a slab in our DFT code, 3 runs (64 to 136 atoms): 91 to 284 s each on 16 vCPUs (AMD EPYC).", "r²SCAN+rVV10 single point of a slab in our DFT code, 3 runs (64 to 136 atoms): 38 to 178 s each on 16 vCPUs (AMD EPYC)."]}